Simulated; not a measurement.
{"formula": "RaDyAgS3", "space_group": "C2/m", "property": "effective masses", "method": {"name": "r²SCAN+rVV10 without spin–orbit coupling or phonons, as the bare bands' conductivity masses, averaged over each edge's carriers at 300 K", "program": "Our DFT code and BoltzTraP2 26.3.1", "known_error": "We have no test with 4f electrons in the core, and in our tests against HSE06 with spin–orbit coupling, r²SCAN's mean masses were 8% off for the electrons of 12 semiconductors and 13% off for the holes of nine, which were mostly too light."}, "notes": ["A carrier's mass is the harmonic mean over directions.", "The distance to the next band is the least at one k-point, among the states within 0.1 eV of the edge.", "Spin–orbit coupling on its heavy atoms can change the masses markedly.", "Real 4f levels, which are left out, can lie within the gap, and then take the place of a band edge.", "Coordinates of k are in the reciprocal axes of the conventional cell.", "The remaining notes are on the crystal's structure and ground state.", "Nearly all the compounds of Ra from which the hull is built are copies of like elements' compounds, so a missing competing phase is likelier than usual.", "Dy is calculated as trivalent, with its 4f electrons held in the core, so their moment and levels are left out. Its PAW file is pslibrary's, regenerated with an added f projector that was set by agreement with VASP.", "r²SCAN+rVV10 puts Cu's and Ag's filled d levels too high, so such a compound's gap is typically 0.6 to 1.1 eV too narrow, and can close.", "The ground state's values with spin–orbit coupling are our DFT code's without it, plus the changes that VASP finds in r²SCAN, since our DFT code can't add it with our PAW files that hold 4f electrons in the core."], "values": {"electron_mass_mₑ": 0.46, "electron_masses_by_direction_mₑ": {"along b": 0.33, "at 2° from c": 0.4, "at 2° from the normal to the bc plane": 1.1}, "electron_density_of_states_mass_mₑ": 0.5, "effective_density_of_conduction_states_at_300_K_per_cm3": 9e+18, "conduction_bottom_at": "zone-boundary point k = (1, 0, 0)", "distance_to_the_next_conduction_band_eV": 0.55, "hole_mass_mₑ": 0.78, "hole_masses_by_direction_mₑ": {"along b": 0.4, "along c": 0.77, "normal to the bc plane": 16}, "hole_density_of_states_mass_mₑ": 1.2, "effective_density_of_valence_states_at_300_K_per_cm3": 3.5e+19, "valence_top_at": "Γ", "distance_to_the_next_valence_band_eV": 0.43}, "structure": {"cell": {"a": 17.581, "b": 4.078, "c": 8.639, "beta": 102.44}, "sites": [["Ag", "4i", 0.0183, 0, 0.709], ["Ra", "4i", 0.3631, 0, 0.9294], ["Dy", "4i", 0.3373, 0, 0.422], ["S", "2a", 0, 0, 0], ["S", "2d", 0, 0.5, 0.5], ["S", "4i", 0.1754, 0, 0.3721], ["S", "4i", 0.174, 0, 0.7948]], "relaxed_in": "r²SCAN+rVV10", "starting_structure": "a guess, made by putting other elements into another crystal's structure, with its cell estimated from like compounds, by learned potentials and a fit to DFT's volumes"}, "ground_state": {"method": "r²SCAN+rVV10", "program": "our DFT code", "energy_above_hull_meV_per_atom": 18, "magnetic_order_without_4f_moments": "none"}, "run_times": {"this_property": ["Our DFT code, r²SCAN+rVV10 single point with band energies, 6 runs (12 atoms, 36 k-points): from 10 s (bands at 50 k-points) to 23 s (bands at 320 k-points) on 16 vCPUs (AMD EPYC), summing to 1.8 min.", "BoltzTraP2, band interpolation and Boltzmann transport (12 atoms, 4 bands, 709 irreducible k-points): 23 s on 4 vCPUs (AMD EPYC).", "Together these used 30 vCPU-minutes."]}}